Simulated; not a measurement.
{"series": "Reactions of RhF6 in the gas: abstraction at Rh–F", "what_changes": "the other molecule", "about": "These values are gathered from the members' own records, and the series may have further members that aren't given here. A pair of members is compared in the methods that have both. The methods disagree on it if two put it in opposite orders, each by more than any stated margin, and it's otherwise too close to tell if one is within that margin. Signs are counted likewise. A percentage is null where the mean size is within the margin. Agreement between methods doesn't show that they're right.", "quantities": [{"quantity": "the reaction's enthalpy at 298 K, in kJ/mol", "methods_and_checks": ["Single points in def2-TZVPD in PySCF, on ωB97X-D3(BJ) structures (or in a few cases ωB97X-V's) that the learned potential OrbMol-v2 proposed, with harmonic thermal terms. Each is one reaction of free molecules in the gas, which was listed by rule, and the pair may react faster in another way. Against measurements on small molecules, ωB97M-V missed three of our five marks. Its reaction enthalpies are off by 7 kJ/mol on average (8%) in 27 cases with no transition metal, which passed, and by 20 (24%) in 14 with one, which missed. Its 16 rates of abstraction are off threefold on average, which passed. Its 12 other rates are off twentyfold, and their changes between like cases by 106%, which missed. The worst are its only two of transition metals: Ti(NMe2)4 with NH3 is ten million times too slow, for no known reason, and Fe(CO)4 with H2, which changes spin, 20,000 times too fast. Its 20 activation energies are off by 7 kJ/mol (42%), which missed. In that order CCSD(T), which lacks that Ti case, is off by 6%, 16%, elevenfold, eightfold and 21%. Four more cases have no calculated rate. Nearly all the rates are of silanes and germanes, and none is of Mo, W, Ru, Rh or Ir, nor of an exchange between centres, a silylation, an addition to an oxo or a transfer of O."], "members": [{"member": "RhF6 + CH3 → RhF5 + CH3F (RhF6 as a quartet) (RhF5 as a triplet)", "ωB97M-V": -316.1, "PW6B95-D3(BJ)": -294.3, "PBE0-D3(BJ)": -271.3, "r²SCAN-D4": -178.2}, {"member": "RhF6 + GeH3 → RhF5 + GeH3F (RhF6 as a quartet) (RhF5 as a triplet)", "note": "Its own record has doubts.", "ωB97M-V": -379.6, "PW6B95-D3(BJ)": -356.3, "PBE0-D3(BJ)": -332.5, "r²SCAN-D4": -254.3}, {"member": "RhF6 + H → RhF5 + HF (RhF6 as a quartet) (RhF5 as a triplet)", "ωB97M-V": -413.1, "PW6B95-D3(BJ)": -387.6, "PBE0-D3(BJ)": -367.1, "r²SCAN-D4": -288.3}, {"member": "RhF6 + SiCl3 → RhF5 + SiCl3F (RhF6 as a quartet) (RhF5 as a triplet)", "ωB97M-V": -499.5, "PW6B95-D3(BJ)": -460.2, "PBE0-D3(BJ)": -435.9, "r²SCAN-D4": -361.5}, {"member": "RhF6 + SiH3 → RhF5 + SiH3F (RhF6 as a quartet) (RhF5 as a triplet)", "ωB97M-V": -481.8, "PW6B95-D3(BJ)": -450.4, "PBE0-D3(BJ)": -421.8, "r²SCAN-D4": -344.5}], "agreement": {"margin": 4.0, "all methods": {"on_each_member's_sign": {"agree": 5, "disagree": 0}, "on_each_pair's_order": {"agree": 10, "disagree": 0}}, "PW6B95-D3(BJ) against ωB97M-V": {"on_each_member's_sign": {"agree": 5, "disagree": 0}, "on_each_pair's_order": {"agree": 10, "disagree": 0}, "mean_difference": 28.3, "mean_absolute_difference_as_percent_of_the_mean_size": 6.8, "mean_absolute_difference_in_changes_between_members_as_percent_of_their_mean_size": 9.2}, "PBE0-D3(BJ) against ωB97M-V": {"on_each_member's_sign": {"agree": 5, "disagree": 0}, "on_each_pair's_order": {"agree": 10, "disagree": 0}, "mean_difference": 52.3, "mean_absolute_difference_as_percent_of_the_mean_size": 12.5, "mean_absolute_difference_in_changes_between_members_as_percent_of_their_mean_size": 11.0}, "r²SCAN-D4 against ωB97M-V": {"on_each_member's_sign": {"agree": 5, "disagree": 0}, "on_each_pair's_order": {"agree": 10, "disagree": 0}, "mean_difference": 133.0, "mean_absolute_difference_as_percent_of_the_mean_size": 31.7, "mean_absolute_difference_in_changes_between_members_as_percent_of_their_mean_size": 8.3}}}]}